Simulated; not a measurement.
{"property": "how strain changes a point defect's energies", "host": "zircon-type HfSiO4", "formula": "HfSiO4", "defect": "Fe on a site of Hf", "symbol": "Fe_Hf", "method": "Plane-wave PAW DFT, in a supercell of 180 sites with one k-point away from Γ, Gaussian smearing of 0.01 eV and no symmetry, at 0 K and without vibrations, dispersion or spin–orbit coupling. Each charge starts from its own lowest site, structure and spin, which a search of many sites, rebonded shapes and random moves had found in r²SCAN and HSE06, without strain. HSE06 relaxed the atoms to 0.005 eV/Å without strain, and to 0.01 at each strain of the series. DD-r²SCAN and r²SCAN each moved the atoms again, without strain. Each method has its own lattice and elastic constants, and its cutoff's middle is 510 eV in HSE06, 570 eV in DD-r²SCAN and 570 eV in r²SCAN. DD-r²SCAN is a dielectric-dependent global hybrid on r²SCAN, whose 26.9% of exact exchange is the inverse of r²SCAN's optical permittivity. Each relaxed cell was searched for lower electronic states, with an open shell's net spin held. A strained one starts from the unstrained structure and magnetic order, so another form may come lower under strain. Dipoles come from the stress less the perfect supercell's, averaged over the defect's own symmetry. Charged formation energies have Kumagai and Oba's correction, with r²SCAN's static permittivity and its slope in the strain. Their dipoles take the band edge's own slope, in place of the program's estimated offset.", "known_error": "Against measurements, and as a share of their mean size, HSE06 missed the volumes of 12 dopants in Si, Ge, GaAs and diamond by 20% on average, the pressure shifts of 16 levels in Si, Ge, GaAs and InP by 19%, and the traceless dipoles of 6 defects in Si and diamond by 26%, with every clear sign right. Most of those levels' shifts are largely the band's own. No other host was checked, and so no oxide or nitride.", "definitions": "Strain and stress are positive in tension. The conventional cell's a lies along x and its b in the plane of x and y, and tensors are listed as xx, yy, zz, yz, xz and xy. The elastic dipole is minus the formation energy's slope in the strain, with the atoms' chemical potentials fixed. The relaxation volume is that energy's slope in the pressure, where 1 Å³ is 6.24 meV/GPa. It's the crystal's change of volume at a fixed number of sites. An atom's listed neighbours are only its nearest, and may leave out bonds that are over about a tenth longer. A charged defect's values depend on where its electrons go, and have the Fermi level tied to the valence band's top unless they name the conduction band. Where a strain splits either edge, dipoles and slopes take its mean, while the series takes the highest valence state and the lowest conduction one. Under biaxial strain the crystal is a film on the named plane with a free face, and under uniaxial stress a bar along the named direction with free sides, both by linear elasticity. Slopes are for the printed orientation under each equivalent plane or direction. The series takes at each sign the one that lowers the energy most, as if the defect could turn. Each charge is oriented and turned by itself, so the difference of two charges' printed slopes needn't be a level's. The values hold only for the printed form and its copies under the host's symmetry. Any form on an unlike site or along an unlike bond wasn't strained, though it can lie close in energy and have slopes of the other sign.", "notes": ["At the charge 0: Another spin lay close in the search, so the spin is uncertain.", "By the search it can also take the charge +1, at which it wasn't strained.", "All the methods share a supercell and k-point that needn't have the host's symmetry. Where an unpaired electron has nearly equal orbitals to choose from, that can pick one or turn the dipole."], "host_crystal": {"space_group": "I4_1/amd", "a_b_c_Å": {"HSE06": [6.591, 6.591, 5.958], "DD-r²SCAN": [6.552, 6.552, 5.937], "r²SCAN": [6.581, 6.581, 5.971]}, "volume_per_atom_Å3": {"HSE06": 10.78, "DD-r²SCAN": 10.62, "r²SCAN": 10.78}, "bulk_modulus_GPa": {"HSE06": 231, "DD-r²SCAN": 248, "r²SCAN": 235}, "elastic_constants_in_HSE06_GPa": {"C11": 438, "C12": 66, "C13": 155, "C33": 507, "C44": 116, "C66": 53}, "band_gap_eV": {"HSE06": 7.24, "DD-r²SCAN": 8.67, "r²SCAN": 5.99}, "gap_under_pressure_meV_per_GPa": {"HSE06": 24.6, "DD-r²SCAN": 24.3, "r²SCAN": 24.8}, "dipole_to_add_per_unit_charge_for_the_conduction_band_in_HSE06_eV": [5.8, 5.8, 5.3, 0.0, 0.0, 0.0]}, "states": [{"charge": 0, "net_spin_μB": 6, "structure_in_HSE06": {"point_group_within_0.04_Å": "1", "in_words": "One Fe has 6 O at 1.99 to 2.13 Å, and lies 0.24 Å from a site of Hf, which in the perfect crystal has 8 neighbours at a mean 2.19 Å. The host's other largest moves are O by 0.34 Å. The largest moments, in μB, are 4.30 on Fe, 0.67 on O, 0.10 on O and 0.10 on O.", "nearest_atoms_Å": ["Fe 0.00 0.00 0.00", "O -0.01 1.98 -0.20", "O 2.01 -0.09 0.60", "O -2.01 -0.12 0.62", "O -0.02 -2.11 -0.11", "O 1.21 -0.07 -1.74", "O -1.23 -0.07 -1.74", "O 0.14 -1.43 2.40"]}, "Bader_charges_and_volumes_in_HSE06": "Fe +2.04 e and 7.8 Å³; the perfect host's Hf +2.85 e and 9.4 Å³; the perfect host's O -1.54 e and 13.1 Å³; the perfect host's Si +3.30 e and 2.8 Å³", "elastic_dipole_eV": {"HSE06": [-5.2, -3.2, 1.2, -0.9, -0.4, 0.6], "DD-r²SCAN": [-6.6, -2.8, 1.0, -1.2, -0.4, 0.5], "r²SCAN": [-4.8, -4.8, -1.1, 0.0, 0.0, 0.0]}, "relaxation_volume_Å3": {"HSE06": -2.1, "DD-r²SCAN": -2.2, "r²SCAN": -2.7}, "slopes_of_the_formation_energy": {"meV_per_%_of_biaxial_strain": {"(0 0 1)": {"HSE06": 91, "DD-r²SCAN": 100, "r²SCAN": 90}}, "meV_per_%_of_strain_under_uniaxial_stress": {"[1 0 0]": {"HSE06": 54, "DD-r²SCAN": 67, "r²SCAN": 43}, "[0 1 0]": {"HSE06": 33, "DD-r²SCAN": 28, "r²SCAN": 43}}}}, {"charge": -1, "net_spin_μB": 5, "structure_in_HSE06": {"point_group_within_0.04_Å": "-42m", "in_words": "One Fe has 4 O at 2.08 Å and 4 O at 2.31 Å, and lies on a site of Hf, which in the perfect crystal has 8 neighbours at a mean 2.19 Å. The largest moments, in μB, are 4.31 on Fe.", "nearest_atoms_Å": ["Fe 0.00 0.00 0.00", "O 0.00 2.04 -0.40", "O 2.04 0.00 0.40", "O -2.04 0.00 0.40", "O 0.00 -2.04 -0.40", "O 0.00 -1.24 1.95", "O 1.24 0.00 -1.95", "O 0.00 1.24 1.95", "O -1.24 0.00 -1.95"]}, "Bader_charges_and_volumes_in_HSE06": "Fe +2.06 e and 7.7 Å³", "elastic_dipole_eV": {"HSE06": [-4.7, -4.7, -0.4, 0.0, 0.0, 0.0], "DD-r²SCAN": [-5.6, -5.6, -0.6, 0.0, 0.0, 0.0], "r²SCAN": [-4.5, -4.5, -0.1, 0.0, 0.0, 0.0]}, "relaxation_volume_Å3": {"HSE06": -2.6, "DD-r²SCAN": -2.9, "r²SCAN": -2.4}, "relaxation_volume_with_the_Fermi_level_at_the_conduction_band_Å3": {"HSE06": -6.6, "DD-r²SCAN": -6.8, "r²SCAN": -6.4}, "slopes_of_the_formation_energy": {"meV_per_%_of_biaxial_strain": {"(0 0 1)": {"HSE06": 92, "DD-r²SCAN": 109, "r²SCAN": 90}}, "meV_per_%_of_strain_under_uniaxial_stress": {"[1 0 0], [0 1 0]": {"HSE06": 44, "DD-r²SCAN": 52, "r²SCAN": 43}}}}, {"charge": -2, "net_spin_μB": 4, "structure_in_HSE06": {"point_group_within_0.04_Å": "-42m", "in_words": "One Fe has 4 O at 2.16 Å and 4 O at 2.39 Å, and lies on a site of Hf, which in the perfect crystal has 8 neighbours at a mean 2.19 Å. The largest moments, in μB, are 3.70 on Fe.", "nearest_atoms_Å": ["Fe 0.00 0.00 0.00", "O 0.00 2.13 -0.38", "O 2.13 0.00 0.38", "O -2.13 0.00 0.38", "O 0.00 -2.13 -0.38", "O 0.00 -1.27 2.02", "O 1.27 0.00 -2.02", "O 0.00 1.27 2.02", "O -1.27 0.00 -2.02"]}, "Bader_charges_and_volumes_in_HSE06": "Fe +1.57 e and 9.2 Å³", "elastic_dipole_eV": {"HSE06": [5.6, 5.6, 10.3, 0.0, 0.0, 0.0], "DD-r²SCAN": [5.4, 5.4, 10.2, 0.0, 0.0, 0.0], "r²SCAN": [5.0, 5.0, 9.4, 0.0, 0.0, 0.0]}, "relaxation_volume_Å3": {"HSE06": 4.6, "DD-r²SCAN": 4.2, "r²SCAN": 4.1}, "relaxation_volume_with_the_Fermi_level_at_the_conduction_band_Å3": {"HSE06": -3.3, "DD-r²SCAN": -3.6, "r²SCAN": -3.9}, "slopes_of_the_formation_energy": {"meV_per_%_of_biaxial_strain": {"(0 0 1)": {"HSE06": -49, "DD-r²SCAN": -45, "r²SCAN": -41}}, "meV_per_%_of_strain_under_uniaxial_stress": {"[1 0 0], [0 1 0]": {"HSE06": -24, "DD-r²SCAN": -21, "r²SCAN": -19}}}}], "levels": [{"transition": "(0/-1)", "above_the_valence_band_eV": {"HSE06": 0.64, "DD-r²SCAN": 1.36, "r²SCAN": 0.12}, "growth_of_its_distance_from_the_valence_band_meV_per_GPa": {"HSE06": -3, "DD-r²SCAN": -4, "r²SCAN": 2}, "growth_of_its_distance_from_the_conduction_band_meV_per_GPa": {"HSE06": 28, "DD-r²SCAN": 29, "r²SCAN": 23}}, {"transition": "(-1/-2)", "above_the_valence_band_eV": {"HSE06": 4.02, "DD-r²SCAN": 4.97, "r²SCAN": 3.61}, "growth_of_its_distance_from_the_valence_band_meV_per_GPa": {"HSE06": 45, "DD-r²SCAN": 44, "r²SCAN": 40}, "growth_of_its_distance_from_the_conduction_band_meV_per_GPa": {"HSE06": -20, "DD-r²SCAN": -20, "r²SCAN": -16}}], "agreement_of_the_methods": "Each of the defect's volumes and slopes has 3 methods. Of the 16 that aren't close to zero, they differ on the sign of 1 (the shift of (0/-1) from the valence band), and their range is a median 18% of the largest size. They differ on the order of the charges' volumes.", "series_in_HSE06": {"hydrostatic_pressure": {"volume_change_%": [-1.5, 0.0, 1.5], "pressure_GPa": [3.61, 0.0, -3.33], "band_gap_eV": [7.323, 7.238, 7.152], "charge_0": {"change_in_formation_energy_meV": [-52, 0, 38], "mean_distance_from_Fe_to_its_6_nearest_O_Å": [2.08, 2.095, 2.109]}, "charge_-1": {"change_in_formation_energy_meV": [-64, 0, 50], "mean_distance_from_Fe_to_its_8_nearest_O_Å": [2.182, 2.195, 2.209]}, "charge_-2": {"change_in_formation_energy_meV": [92, 0, -110], "mean_distance_from_Fe_to_its_8_nearest_O_Å": [2.257, 2.274, 2.29]}, "(0/-1)_above_the_valence_band_eV": [0.632, 0.643, 0.655], "(-1/-2)_above_the_valence_band_eV": [4.176, 4.02, 3.86]}, "biaxial_strain_on_(0 0 1)": {"strain_%": [-2.0, -1.0, 0.0, 1.0, 2.0], "stress_GPa": [-9.11, -4.33, 0.0, 3.88, 7.31], "volume_change_per_unit_strain": 1.39, "band_gap_eV": [7.374, 7.32, 7.238, 7.15, 7.062], "rise_of_the_valence_top_beyond_its_mean_slope_meV": [-2, 1, 0, 5, 11], "charge_0": {"change_in_formation_energy_meV": [-245, -107, 0, 74, 112], "mean_distance_from_Fe_to_its_6_nearest_O_Å": [2.057, 2.075, 2.095, 2.117, 2.145]}, "charge_-1": {"change_in_formation_energy_meV": [-245, -110, 0, 72, 111], "mean_distance_from_Fe_to_its_8_nearest_O_Å": [2.181, 2.187, 2.195, 2.203, 2.212]}, "charge_-2": {"change_in_formation_energy_meV": [46, 33, 0, -72, -172], "mean_distance_from_Fe_to_its_8_nearest_O_Å": [2.253, 2.263, 2.274, 2.284, 2.296]}, "(0/-1)_above_the_valence_band_eV": [0.643, 0.64, 0.643, 0.64, 0.642], "(-1/-2)_above_the_valence_band_eV": [4.31, 4.162, 4.02, 3.875, 3.737]}, "uniaxial_stress_along_[1 0 0]_unless_another_is_named": {"strain_%": [-1.0, 0.0, 1.0], "stress_GPa": [-4.05, 0.0, 3.74], "volume_change_per_unit_strain": 0.66, "band_gap_eV": [7.277, 7.238, 7.197], "charge_0": {"direction": ["[1 0 0]", null, "[0 1 0]"], "change_in_formation_energy_meV": [-63, 0, 23], "mean_distance_from_Fe_to_its_6_nearest_O_Å": [2.082, 2.095, 2.103]}, "charge_-1": {"change_in_formation_energy_meV": [-52, 0, 35], "mean_distance_from_Fe_to_its_8_nearest_O_Å": [2.192, 2.195, 2.199]}, "charge_-2": {"change_in_formation_energy_meV": [15, 0, -34], "mean_distance_from_Fe_to_its_8_nearest_O_Å": [2.269, 2.274, 2.279]}, "(0/-1)_above_the_valence_band_eV": [0.654, 0.643, 0.655], "(-1/-2)_above_the_valence_band_eV": [4.087, 4.02, 3.95]}}, "run_times": ["HSE06 relaxation and search for lower states of the perfect supercell, in the DFT code (180 atoms): 38 s on one H200.", "HSE06 relaxation and search for lower states, in the DFT code, 3 runs (180 atoms): 38 to 56 s each on one H100.", "HSE06 relaxations and searches for lower states under strain of the perfect supercell, in the DFT code, 4 runs (180 atoms): 69 to 143 s each on one H200.", "HSE06 relaxations and searches for lower states under strain, in the DFT code, 3 runs (180 atoms): 222 to 361 s each on one H100.", "DD-r²SCAN relaxation and search for lower states of the perfect supercell, in the DFT code (180 atoms): 55 s on one H200.", "DD-r²SCAN relaxation and search for lower states, in the DFT code, 3 runs (180 atoms): 53 to 104 s each on one H100.", "r²SCAN relaxation and search for lower states of the perfect supercell, in the DFT code (180 atoms): 201 s on 16 vCPUs (AMD EPYC).", "r²SCAN relaxation and search for lower states, in the DFT code, 3 runs (180 atoms): 437 to 791 s each on 16 vCPUs (AMD EPYC 9755)."]}